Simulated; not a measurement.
{"material": "F-43m ZnTe(110) on Pnma GdAlO₃(001)", "family": "junctions of semiconductors and insulators", "design": {"substrate": "GdAlO3", "film": "ZnTe", "fit": 1}, "method": "One abrupt interface between two stoichiometric slabs in vacuum, at 0 K, with the film strained to the substrate. Indices are on the axes of each space group's standard setting. Each crystal was relaxed beforehand in r²SCAN+rVV10 in VASP. The learned potential PET-MAD ranked its faces and endings, and with D3 chose the arrangement, and but for magnetic metals and some other magnets set the film's thinning and inner displacements and each slab's far face, which DFT holds as they are. r²SCAN+rVV10 in our DFT code (PAW, 480 eV, dipole correction) relaxed up to 6 Å on each side of the interface, and the same atoms of each slab alone, for up to three pairs of endings. The values are those of the pair with the highest work of separation less the cost of its two cuts, which is the potential's less what the bare slabs gain in DFT. Band edges are those of the unstrained bulk crystals in HSE06, plus any spin–orbit shift from r²SCAN in VASP, lined up by the atoms' potentials in each slab's middle, and followed to the interface along any field there.", "check_against_measurements": {"summary": "The valence offsets were compared with published measurements on 103 pairs, whatever face was measured, and the conduction offsets on 40, many of them derived from measured gaps. They were 0.91 and 0.93 eV off (root mean square). Half of the valence offsets were within 0.38 eV, but 19 missed by over 1 eV, and the worst by 3.9 eV. Sorted afterwards, those with a face that is said to be made neutral by a partly filled plane, or with a warning of a field, did no better than predicting no change, and those with a gap of over 6 eV were about 1.2 eV off. The work and the dipole are unchecked. About a fifth of the library was added after this comparison: most of its magnets, ordered alloys and semimetals, every crystal of over 24 atoms, and those with Pr, Nd or a noble gas.", "properties": {"valence offset": {"bar": "missed, with a mean error in a change of 0.92 eV, against a bar of 0.35 and 1.76 for predicting no change", "least_change_taken_as_resolved": "0.95 eV"}, "conduction offset": {"bar": "missed, with a mean error in a change of 0.70 eV, against a bar of 0.35 and 1.42 for predicting no change", "least_change_taken_as_resolved": "0.95 eV"}}}, "known_limit": "Where our DFT code holds a lanthanide's 4f shell in the core, it uses pslibrary's PAW files with an added f projector. That projector was set by agreement with VASP, so a repeat in VASP isn't wholly independent. Our DFT code often warns that a k-mesh, which is shifted off Γ, lacks the crystal's symmetry. For 107 bulk crystals with that warning, the HSE06 gaps were within 0.1 eV of VASP's. Its effect on the slabs is untested.", "warnings": ["The 4f electrons of Gd are held in the core, as for a trivalent atom, by pslibrary's PAW files with an added f projector that was set by agreement with VASP.", "Nothing tests how far the two crystals would react in time, or whether this interface could be grown. Other faces, endings or oxygen contents can give very different values."], "caution": "Some of these results are doubtful; see the notes after them.", "substrate": {"formula": "GdAlO3", "space_group": "Pnma", "lattice_lengths_A": [5.278, 7.403, 5.214], "face": "(001)", "cells_in_the_ending": 1, "outer_planes_before_relaxing": "O, O at 0.4 Å, O at 1.1 Å, Gd₂Al₂ at 1.5 Å (the cut goes through a plane of O₂, and leaves it partly filled, with O)", "on_the_relaxed_bare_face": "each element's outermost atom lies at a depth of 0.0 Å for O, 0.9 Å for Gd and 1.0 Å for Al", "hse06_gap_eV": 6.84, "r2scan_rvv10_gap_without_spin_orbit_coupling_eV": 5.81, "spin_orbit_coupling_included": true, "bare_ionisation_energy_eV": 8.11, "bare_electron_affinity_eV": 1.27}, "film": {"formula": "ZnTe", "space_group": "F-43m", "lattice_lengths_A": [6.085, 6.085, 6.085], "face": "(110)", "cells_in_the_ending": 1, "outer_planes_before_relaxing": "ZnTe, ZnTe at 2.2 Å", "on_the_relaxed_bare_face": "each element's outermost atom lies at a depth of 0.0 Å for Te and 0.7 Å for Zn", "note": "The lattice lengths are the unstrained crystal's, and the bare levels the strained film's.", "hse06_gap_eV": 2.03, "r2scan_rvv10_gap_without_spin_orbit_coupling_eV": 1.83, "spin_orbit_coupling_included": true, "bare_ionisation_energy_eV": 5.37, "bare_electron_affinity_eV": 3.34}, "fit": "3 cells of ZnTe(110) on 2 of GdAlO₃(001), with [1-1-2] along [010], in 78.1 Å² and 194 atoms; the film is strained by +0.1% and −0.7% in the plane and +0.3% along its normal", "values": {"valence_offset_eV": 3.19, "conduction_offset_eV": -1.61, "work_of_separation_J_per_m2": 0.72, "shortest_distance_across_A": 1.96, "interface_dipole_eV": 0.45, "alignment": "straddling (type I), with the lower conduction edge in ZnTe and the higher valence edge in ZnTe"}, "standard_errors": {"work_of_separation_J_per_m2": 0.09, "valence_offset_eV": 0.02, "conduction_offset_eV": 0.02, "interface_dipole_eV": 0.2, "shortest_distance_across_A": 0.01}, "definitions": {"valence_offset_eV": "The film's valence edge less the substrate's.", "conduction_offset_eV": "The film's conduction edge less the substrate's.", "work_of_separation_J_per_m2": "The energy to part the interface into two relaxed slabs, with the film still strained.", "shortest_distance_across_A": "The shortest distance between an atom of the substrate and one of the film.", "interface_dipole_eV": "How far joining raises the film's levels against the substrate's, from where a common vacuum level puts them.", "standard_errors": "Rough allowances for tied endings, a field in a slab, charge in r²SCAN's bands or a semimetal's gap on the k-mesh. They aren't statistical, and leave out the method's own error."}, "search": ["the learned potential PET-MAD, with D3's dispersion, relaxed 48 placings of 2 pairs of endings, and has a work of separation of 0.74 J/m² for this one", "GdAlO₃ ends, before relaxing and in one cell of its face, in O, O at 0.4 Å, O at 1.1 Å, Gd₂Al₂ at 1.5 Å (the cut goes through a plane of O₂, and leaves it partly filled, with O)", "ZnTe ends, before relaxing and in one cell of its face, in ZnTe, ZnTe at 2.2 Å", "the potential has no spin, and was given Y in place of Gd"], "other_endings": ["in the same DFT with GdAlO₃ ending in O₂, O at 0.7 Å, Gd₂Al₂ at 1.1 Å, O at 1.5 Å, which ranks 0.03 J/m² behind: valence offset +3.14 eV, conduction offset −1.66 eV, dipole +0.86 eV and work of separation 0.54 J/m², with a bare ionisation energy of 7.66 eV for GdAlO₃ and Zn–O nearest across (its joined cell's furthest atom, of O, moved 0.98 Å; less sure, for the start of a reaction or of mixing)", "another pair of endings ties with the first, in this ranking or in the potential's alone, so its values could have come first"], "bonding": "shortest distance across 1.96 Å (Zn–O, the film's atom first); contacts within 1.17 times their covalent radii and 0.7 Å of both atoms' shortest: Zn–O 3.8 per nm² at 1.96–2.12 Å, Te–Al 1.3 per nm² at 3.02 Å, Te–Gd 3.8 per nm² at 3.08–3.42 Å", "structure": {"cell_A": [[0.0, 7.403, 0.0], [-10.556, 0.0, 0.0], [0.0, 0.0, 50.4]], "symbols": "O O O Gd Al Al Gd O O O O O O Gd Al Al Gd O O O O O O Gd Al Al Gd O O O O O O Gd Al Al Gd O O O O O O Gd Al Al Gd O O O O O O Gd Al Al Gd O O O O O O Gd Al Al Gd O O O O O O Gd Al Al Gd O O O O O O Gd Al Al Gd O O O O O O Gd Al Al Gd O O O O O O Gd Al Al Gd O O O O O O Gd Al Al Gd O O O O O O Gd Al Al Gd O O O O O O Gd Al Al Gd O O O Zn Te Zn Te Zn Te Zn Te Zn Te Zn Te Zn Te Zn Te Zn Te Zn Te Zn Te Zn Te Zn Te Zn Te Zn Te Zn Te Zn Te Zn Te Zn Te Zn Te Zn Te Zn Te Zn Te Zn Te Zn Te Zn Te Zn Te", "substrate_atoms": 140, "positions_from_the_learned_potential_A": [[-1.9, 0.11, 6.77], [-3.59, 3.63, 6.84], [-5.14, 5.65, 7.36], [-2.55, 1.99, 7.74], [-5.62, 7.35, 7.8], [-5.09, 3.82, 7.83], [-2.82, 5.68, 7.68], [-0.11, 1.84, 7.97], [-1.51, 4.01, 8.72], [-1.42, 6.98, 9.16], [-4.2, 3.96, 9.41], [-4.08, 7.17, 9.15], [-2.72, 1.87, 9.97], [-0.19, 5.56, 10.36], [-2.64, 7.4, 10.41], [-2.63, 3.71, 10.4], [-5.05, 1.84, 10.41], [-2.56, 5.53, 10.86], [-1.08, 3.4, 11.45], [-1.15, 0.36, 11.56], [-3.72, 3.37, 11.93], [-3.79, 0.31, 11.86], [-5.2, 5.55, 12.6], [-2.42, 1.85, 12.95], [-5.28, 0.0, 13.0], [-5.28, 3.7, 13.0], [-2.85, 5.55, 13.05], [-0.08, 1.85, 13.39], [-1.51, 4.0, 14.12], [-1.51, 7.1, 14.12], [-4.15, 4.0, 14.49], [-4.15, 7.1, 14.49], [-2.72, 1.85, 15.21], [-0.22, 5.55, 15.56], [-2.64, 0.0, 15.61], [-2.64, 3.7, 15.61], [-5.06, 1.85, 15.65], [-2.56, 5.55, 16.0], [-1.13, 3.4, 16.72], [-1.13, 0.3, 16.72], [-3.77, 3.4, 17.09], [-3.77, 0.3, 17.09], [-5.2, 5.55, 17.82], [-2.42, 1.85, 18.16], [-5.28, 0.0, 18.21], [-5.28, 3.7, 18.21], [-2.85, 5.55, 18.26], [-0.08, 1.85, 18.61], [-1.55, 4.01, 19.27], [-1.48, 7.1, 19.35], [-4.2, 3.97, 19.74], [-4.13, 7.06, 19.63], [-2.7, 1.86, 20.37], [-0.25, 5.56, 20.76], [-2.67, 0.01, 20.78], [-2.65, 3.67, 20.79], [-5.1, 1.82, 20.81], [-2.61, 5.54, 21.12], [-1.08, 3.52, 21.81], [-1.27, 0.18, 22.08], [-3.75, 3.36, 22.42], [-3.94, 0.41, 22.05], [-5.12, 5.49, 23.06], [-2.55, 1.72, 23.56], [-5.02, 7.39, 23.46], [-5.41, 3.62, 23.31], [-2.74, 5.48, 23.31], [-0.24, 1.81, 23.73], [-1.73, 3.92, 24.38], [-3.42, 7.17, 24.36], [-7.18, 0.11, 6.77], [-8.87, 3.63, 6.84], [-10.42, 5.65, 7.36], [-7.83, 1.99, 7.74], [-0.34, 7.35, 7.8], [-10.37, 3.82, 7.83], [-8.1, 5.68, 7.68], [-5.38, 1.84, 7.97], [-6.79, 4.01, 8.72], [-6.7, 6.98, 9.16], [-9.48, 3.96, 9.41], [-9.36, 7.17, 9.15], [-8.0, 1.87, 9.97], [-5.47, 5.56, 10.36], [-7.92, 7.4, 10.41], [-7.91, 3.71, 10.4], [-10.33, 1.84, 10.41], [-7.84, 5.53, 10.86], [-6.36, 3.4, 11.45], [-6.43, 0.36, 11.56], [-9.0, 3.37, 11.93], [-9.07, 0.31, 11.86], [-10.47, 5.55, 12.6], [-7.7, 1.85, 12.95], [0.0, 0.0, 13.0], [0.0, 3.7, 13.0], [-8.13, 5.55, 13.05], [-5.36, 1.85, 13.39], [-6.79, 4.0, 14.12], [-6.79, 7.1, 14.12], [-9.43, 4.0, 14.49], [-9.43, 7.1, 14.49], [-8.0, 1.85, 15.21], [-5.49, 5.55, 15.56], [-7.92, 0.0, 15.61], [-7.92, 3.7, 15.61], [-10.34, 1.85, 15.65], [-7.84, 5.55, 16.0], [-6.41, 3.4, 16.72], [-6.41, 0.3, 16.72], [-9.05, 3.4, 17.09], [-9.05, 0.3, 17.09], [-10.47, 5.55, 17.82], [-7.7, 1.85, 18.16], [0.0, 0.0, 18.21], [0.0, 3.7, 18.21], [-8.13, 5.55, 18.26], [-5.36, 1.85, 18.61], [-6.83, 4.04, 19.3], [-6.74, 7.1, 19.43], [-9.47, 4.01, 19.77], [-9.39, 7.03, 19.67], [-8.01, 1.86, 20.37], [-5.48, 5.53, 20.76], [-7.94, 0.01, 20.85], [-7.92, 3.69, 20.84], [-10.38, 1.88, 20.87], [-7.79, 5.55, 21.31], [-6.34, 3.35, 21.79], [-6.55, 0.31, 22.3], [-9.03, 3.41, 22.48], [-9.16, 0.45, 22.1], [-10.48, 5.6, 23.15], [-7.81, 1.82, 23.61], [-10.36, 0.08, 23.35], [-0.16, 3.65, 23.41], [-8.02, 5.45, 23.54], [-5.23, 1.84, 24.05], [-6.89, 3.78, 24.31], [-8.96, 7.38, 24.54], [-4.92, 1.39, 42.9], [-5.98, 6.56, 43.63], [-5.2, 5.49, 41.36], [-6.08, 3.0, 41.25], [-8.71, 6.7, 39.1], [-6.07, 6.68, 39.14], [-5.2, 5.47, 36.97], [-6.08, 2.99, 36.97], [-5.2, 1.77, 34.81], [-6.08, 6.7, 34.81], [-5.2, 5.47, 32.65], [-6.08, 2.99, 32.65], [-5.24, 1.8, 30.45], [-6.05, 6.69, 30.46], [-5.19, 5.48, 28.27], [-6.08, 3.02, 28.26], [-5.12, 1.72, 26.14], [-6.14, 6.71, 26.12], [-1.4, 3.86, 42.9], [-2.46, 1.63, 43.63], [-1.69, 0.55, 41.36], [-2.56, 5.47, 41.25], [-5.19, 1.76, 39.1], [-2.55, 1.75, 39.14], [-1.68, 0.54, 36.97], [-2.57, 5.46, 36.97], [-1.68, 4.24, 34.81], [-2.57, 1.76, 34.81], [-1.68, 0.54, 32.65], [-2.57, 5.46, 32.65], [-1.69, 4.25, 30.49], [-2.61, 1.8, 30.6], [-1.67, 0.45, 28.6], [-2.56, 5.45, 28.32], [-1.52, 4.05, 26.36], [-2.57, 1.76, 26.6], [-8.44, 6.33, 42.9], [-9.5, 4.09, 43.63], [-8.72, 3.02, 41.36], [-9.6, 0.54, 41.25], [-1.67, 4.23, 39.1], [-9.59, 4.22, 39.14], [-8.72, 3.0, 36.97], [-9.6, 0.53, 36.97], [-8.72, 6.71, 34.81], [-9.6, 4.23, 34.81], [-8.72, 3.0, 32.65], [-9.6, 0.53, 32.65], [-8.67, 6.69, 30.53], [-9.61, 4.23, 30.5], [-8.67, 3.0, 28.38], [-9.63, 0.56, 28.44], [-8.75, 6.71, 26.38], [-9.5, 4.16, 26.16]], "relaxed_positions_A": [[-1.9, 0.11, 6.77], [-3.59, 3.63, 6.84], [-5.14, 5.65, 7.36], [-2.55, 1.99, 7.74], [-5.62, 7.35, 7.8], [-5.09, 3.82, 7.83], [-2.82, 5.68, 7.68], [-0.11, 1.84, 7.97], [-1.51, 4.01, 8.72], [-1.42, 6.98, 9.16], [-4.2, 3.96, 9.41], [-4.08, 7.17, 9.15], [-2.72, 1.87, 9.97], [-0.19, 5.56, 10.36], [-2.64, 7.4, 10.41], [-2.63, 3.71, 10.4], [-5.05, 1.84, 10.41], [-2.56, 5.53, 10.86], [-1.08, 3.4, 11.45], [-1.15, 0.36, 11.56], [-3.72, 3.37, 11.93], [-3.79, 0.31, 11.86], [-5.2, 5.55, 12.6], [-2.42, 1.85, 12.95], [-5.28, 0.0, 13.0], [-5.28, 3.7, 13.0], [-2.85, 5.55, 13.05], [-0.08, 1.85, 13.39], [-1.51, 4.0, 14.12], [-1.51, 7.1, 14.12], [-4.15, 4.0, 14.49], [-4.15, 7.1, 14.49], [-2.72, 1.85, 15.21], [-0.22, 5.55, 15.56], [-2.64, 0.0, 15.61], [-2.64, 3.7, 15.61], [-5.06, 1.85, 15.65], [-2.56, 5.55, 16.0], [-1.13, 3.4, 16.72], [-1.13, 0.3, 16.72], [-3.77, 3.4, 17.09], [-3.77, 0.3, 17.09], [-5.2, 5.55, 17.82], [-2.42, 1.85, 18.16], [-5.28, 0.0, 18.21], [-5.28, 3.7, 18.21], [-2.85, 5.55, 18.26], [-0.08, 1.85, 18.61], [-1.53, 3.99, 19.3], [-1.44, 7.12, 19.41], [-4.19, 3.94, 19.72], [-4.09, 7.09, 19.59], [-2.66, 1.85, 20.44], [-0.21, 5.58, 20.82], [-2.7, 0.01, 20.8], [-2.66, 3.68, 20.81], [-5.18, 1.83, 20.83], [-2.67, 5.54, 21.09], [-1.12, 3.56, 21.86], [-1.37, 0.13, 22.2], [-3.79, 3.39, 22.4], [-4.05, 0.32, 22.02], [-5.18, 5.49, 23.15], [-2.59, 1.75, 23.57], [-5.06, 7.4, 23.5], [-5.43, 3.63, 23.36], [-2.71, 5.52, 23.33], [-0.19, 1.84, 23.69], [-1.75, 3.9, 24.43], [-3.48, 7.2, 24.39], [-7.18, 0.11, 6.77], [-8.87, 3.63, 6.84], [-10.42, 5.65, 7.36], [-7.83, 1.99, 7.74], [-0.34, 7.35, 7.8], [-10.37, 3.82, 7.83], [-8.1, 5.68, 7.68], [-5.38, 1.84, 7.97], [-6.79, 4.01, 8.72], [-6.7, 6.98, 9.16], [-9.48, 3.96, 9.41], [-9.36, 7.17, 9.15], [-8.0, 1.87, 9.97], [-5.47, 5.56, 10.36], [-7.92, 7.4, 10.41], [-7.91, 3.71, 10.4], [-10.33, 1.84, 10.41], [-7.84, 5.53, 10.86], [-6.36, 3.4, 11.45], [-6.43, 0.36, 11.56], [-9.0, 3.37, 11.93], [-9.07, 0.31, 11.86], [-10.47, 5.55, 12.6], [-7.7, 1.85, 12.95], [0.0, 0.0, 13.0], [0.0, 3.7, 13.0], [-8.13, 5.55, 13.05], [-5.36, 1.85, 13.39], [-6.79, 4.0, 14.12], [-6.79, 7.1, 14.12], [-9.43, 4.0, 14.49], [-9.43, 7.1, 14.49], [-8.0, 1.85, 15.21], [-5.49, 5.55, 15.56], [-7.92, 0.0, 15.61], [-7.92, 3.7, 15.61], [-10.34, 1.85, 15.65], [-7.84, 5.55, 16.0], [-6.41, 3.4, 16.72], [-6.41, 0.3, 16.72], [-9.05, 3.4, 17.09], [-9.05, 0.3, 17.09], [-10.47, 5.55, 17.82], [-7.7, 1.85, 18.16], [0.0, 0.0, 18.21], [0.0, 3.7, 18.21], [-8.13, 5.55, 18.26], [-5.36, 1.85, 18.61], [-6.81, 4.01, 19.32], [-6.7, 7.13, 19.48], [-9.46, 3.99, 19.76], [-9.36, 7.05, 19.62], [-7.98, 1.86, 20.44], [-5.42, 5.55, 20.81], [-7.96, 0.0, 20.86], [-7.93, 3.7, 20.85], [-10.44, 1.9, 20.89], [-7.81, 5.55, 21.28], [-6.39, 3.4, 21.85], [-6.64, 0.28, 22.41], [-9.06, 3.45, 22.47], [-9.26, 0.35, 22.07], [-10.53, 5.59, 23.23], [-7.9, 1.85, 23.66], [-10.4, 0.06, 23.39], [-0.18, 3.68, 23.45], [-7.97, 5.5, 23.56], [-5.19, 1.87, 24.05], [-6.9, 3.76, 24.38], [-9.01, 7.38, 24.59], [-4.92, 1.39, 42.98], [-5.98, 6.56, 43.71], [-5.21, 5.49, 41.44], [-6.08, 3.0, 41.33], [-8.72, 6.7, 39.18], [-6.08, 6.68, 39.23], [-5.21, 5.47, 37.05], [-6.09, 3.0, 37.05], [-5.21, 1.77, 34.89], [-6.09, 6.7, 34.9], [-5.21, 5.47, 32.74], [-6.09, 3.0, 32.74], [-5.26, 1.81, 30.52], [-6.06, 6.7, 30.54], [-5.21, 5.49, 28.36], [-6.07, 3.02, 28.3], [-5.09, 1.71, 26.16], [-6.2, 6.74, 26.22], [-1.41, 3.86, 42.98], [-2.46, 1.63, 43.71], [-1.69, 0.55, 41.44], [-2.57, 5.47, 41.33], [-5.2, 1.76, 39.18], [-2.56, 1.75, 39.23], [-1.69, 0.54, 37.05], [-2.57, 5.46, 37.05], [-1.69, 4.24, 34.89], [-2.57, 1.76, 34.9], [-1.69, 0.54, 32.74], [-2.57, 5.46, 32.74], [-1.71, 4.25, 30.56], [-2.63, 1.8, 30.69], [-1.7, 0.43, 28.71], [-2.58, 5.43, 28.38], [-1.52, 4.01, 26.42], [-2.53, 1.68, 26.65], [-8.44, 6.33, 42.98], [-9.5, 4.1, 43.71], [-8.73, 3.02, 41.44], [-9.6, 0.54, 41.33], [-1.68, 4.23, 39.18], [-9.6, 4.22, 39.23], [-8.72, 3.01, 37.05], [-9.61, 0.53, 37.05], [-8.72, 6.71, 34.89], [-9.61, 4.23, 34.9], [-8.72, 3.01, 32.74], [-9.61, 0.53, 32.74], [-8.68, 6.69, 30.61], [-9.62, 4.23, 30.57], [-8.67, 3.01, 28.45], [-9.65, 0.57, 28.53], [-8.83, 6.75, 26.44], [-9.51, 4.17, 26.24]], "largest_force_eV_per_A": 0.068}, "notes_on_the_results": {"warnings": ["GdAlO₃'s bare levels, and so the dipole, are those of its partly filled plane, and may be far from a real surface's. So may the line-up, where the crystals hardly bond."]}, "run_times": ["structure search with the learned potential PET-MAD and D3 (194 atoms): 667 s on 16 vCPUs (AMD EPYC).", "r²SCAN+rVV10 potentials and edges of a bulk crystal in our DFT code (20 atoms): 5 s on 16 vCPUs (AMD EPYC).", "HSE06 band edges of a bulk crystal in our DFT code (20 atoms): 28 s on 16 vCPUs (AMD EPYC).", "r²SCAN+rVV10 potentials and edges of a bulk crystal in our DFT code (2 atoms): 4 s on 16 vCPUs (AMD EPYC).", "HSE06 band edges of a bulk crystal in our DFT code (2 atoms): 26 s on 16 vCPUs (Intel Xeon).", "r²SCAN+rVV10 relaxation of a slab in our DFT code, 7 runs (140 to 194 atoms): 808 to 7,018 s each on 16 vCPUs (AMD EPYC, Intel Xeon).", "r²SCAN+rVV10 single point of a slab in our DFT code, 4 runs (140 to 194 atoms): 216 to 3,002 s each on 16 vCPUs (Intel Xeon).", "r²SCAN+rVV10 relaxation of a slab in our DFT code (54 atoms): 31 s on 16 vCPUs (Intel Xeon).", "r²SCAN+rVV10 single point of a slab in our DFT code (54 atoms): 64 s on 16 vCPUs (Intel Xeon)."]}